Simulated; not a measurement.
{"series": "The size of Rh on a site of Ga in crystals with a gap, at the charge -1", "what_changes": "the host", "about": "These values are gathered from the members' own records, and the series may have further members that aren't given here. A pair of members is compared in the methods that have both. The methods disagree on it if two put it in opposite orders, each by more than any stated margin, and it's otherwise too close to tell if one is within that margin. Signs are counted likewise. A percentage is null where the mean size is within the margin. Agreement between methods doesn't show that they're right.", "quantities": [{"quantity": "the relaxation volume with the Fermi level tied to the valence band's edge, in Å³", "methods_and_checks": ["Plane-wave PAW DFT, from supercells' stresses, with each method on its own lattice. Against measurements, and as a share of their mean size, HSE06 missed the volumes of 12 dopants in Si, Ge, GaAs and diamond by 20% on average, the pressure shifts of 16 levels in Si, Ge, GaAs and InP by 19%, and the traceless dipoles of 6 defects in Si and diamond by 26%, with every clear sign right. Most of those levels' shifts are largely the band's own. No other host was checked, and so no oxide or nitride."], "members": [{"member": "In0.5Ga0.5As ordered in (001) planes", "HSE06": -5.9, "DD-r²SCAN": -4.9, "r²SCAN": -4.8}, {"member": "wurtzite GaN", "HSE06": 6.3, "DD-r²SCAN": 6.5, "r²SCAN": 6.1}, {"member": "zinc-blende GaAs", "HSE06": -0.8, "DD-r²SCAN": -0.3, "r²SCAN": -0.7}, {"member": "zinc-blende GaP", "HSE06": -2.4, "DD-r²SCAN": -2.1, "r²SCAN": -2.6}], "agreement": {"margin": 0.7, "all methods": {"on_each_member's_sign": {"agree": 3, "disagree": 0, "too_close_to_tell": 1}, "on_each_pair's_order": {"agree": 6, "disagree": 0}}, "DD-r²SCAN against HSE06": {"on_each_member's_sign": {"agree": 3, "disagree": 0, "too_close_to_tell": 1}, "on_each_pair's_order": {"agree": 6, "disagree": 0}, "mean_difference": 0.5, "mean_absolute_difference_as_percent_of_the_mean_size": 13.0, "mean_absolute_difference_in_changes_between_members_as_percent_of_their_mean_size": 6.8}, "r²SCAN against HSE06": {"on_each_member's_sign": {"agree": 3, "disagree": 0, "too_close_to_tell": 1}, "on_each_pair's_order": {"agree": 6, "disagree": 0}, "mean_difference": 0.2, "mean_absolute_difference_as_percent_of_the_mean_size": 10.4, "mean_absolute_difference_in_changes_between_members_as_percent_of_their_mean_size": 11.0}}}]}